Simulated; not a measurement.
{"material": "C2 Ni₅Ge₃(100) on P4₂/mnm MgF₂(110)", "family": "metals on semiconductors and insulators", "design": {"substrate": "MgF2", "film": "Ni5Ge3", "fit": 1}, "method": "One abrupt interface between two stoichiometric slabs in vacuum, at 0 K, with the film strained to the substrate. Indices are on the axes of each space group's standard setting. Each crystal was relaxed beforehand in r²SCAN+rVV10 in VASP. The learned potential PET-MAD ranked its faces and endings, and with D3 chose the arrangement, and but for magnetic metals and some other magnets set the film's thinning and inner displacements and each slab's far face, which DFT holds as they are. r²SCAN+rVV10 in our DFT code (PAW, 480 eV, dipole correction) relaxed up to 6 Å on each side of the interface, and the same atoms of each slab alone, for up to three pairs of endings. The values are those of the pair with the highest work of separation less the cost of its two cuts, which is the potential's less what the bare slabs gain in DFT. Band edges are those of the unstrained bulk crystals in HSE06, plus any spin–orbit shift from r²SCAN in VASP, lined up by the atoms' potentials in each slab's middle, and followed to the interface along any field there.", "check_against_measurements": {"summary": "The barriers were compared with published measurements on 249 pairs, whatever face was measured and with a pair's two barriers related by its measured gap, and were 0.45 eV off for electrons and 0.53 for holes (root mean square), with the largest misses on wide gaps. Their differences between two substrates under one metal beat predicting none, though for electrons only narrowly without the gaps of over 5 eV, but those between two metals on one substrate didn't: they were 0.44 eV off against 0.38, though 70% of those measured at 0.2 eV or more had the right sign. The works were compared with those of 62 pairs, mostly from liquid drops on ceramics or glass and then raised by 28% (the median by which the solid metals' calculated surface energies exceed their liquids' measured surface tensions), and were 0.76 J/m² too high on average, most of all on nitrides, SiC and diamond, and their differences were worse than predicting none (1.04 against 0.54 J/m²). The dipole is unchecked. Where two metals' barriers were calculated to differ by 0.65 eV or more, the measured difference was typically a third of that, so a ranking of metals is the calculation's, and may not hold in real contacts. The 25 electron barriers that were calculated at 0.6 eV or less, with 1.5 eV or more for holes, were 0.5 eV too low on average. About a fifth of the library was added after this comparison: most of its magnets, ordered alloys and semimetals, every crystal of over 24 atoms, and those with Pr, Nd or a noble gas. Eleven electron barriers with those metals, seven of them Cr's, were then 0.77 eV off, or 0.43 without Cr on BN, which was 2.2 eV too low. Three more were stopped unfinished.", "properties": {"electron barrier": {"bar": "missed, with an error in a change of substrate of 0.63 eV, against a bar of 0.40 and 1.31 for predicting no change", "least_change_taken_as_resolved": "0.65 eV"}, "hole barrier": {"bar": "missed, with an error in a change of substrate of 0.80 eV, against a bar of 0.40 and 1.71 for predicting no change", "least_change_taken_as_resolved": "0.8 eV"}}, "failed": {"a barrier's change between two metals on one substrate": "an error of 0.44 eV, against a bar of 0.40 and 0.38 for predicting no change", "work of separation": "an error in a change of 1.04 J/m², against a bar of 0.45 and 0.54 for predicting no change"}}, "known_limit": "Against measurements of liquid metals on crystals with a gap, this method's works of separation did worse than predicting no change. They are those of ideal, clean faces, and can be many times the measured ones, above all on diamond, SiC and nitrides.", "warnings": ["Nothing tests how far the two crystals would react in time, or whether this interface could be grown. Other faces, endings or oxygen contents can give very different values."], "substrate": {"formula": "MgF2", "space_group": "P4_2/mnm", "lattice_lengths_A": [4.586, 4.586, 3.027], "face": "(110)", "cells_in_the_ending": 1, "outer_planes_before_relaxing": "F, Mg₂F₂ at 1.3 Å, F at 2.6 Å", "on_the_relaxed_bare_face": "each element's outermost atom lies at a depth of 0.0 Å for F and 1.1 Å for Mg", "hse06_gap_eV": 9.63, "r2scan_rvv10_gap_without_spin_orbit_coupling_eV": 8.14, "spin_orbit_coupling_included": false, "bare_ionisation_energy_eV": 11.38, "bare_electron_affinity_eV": 1.75}, "film": {"formula": "Ni5Ge3", "space_group": "C2", "lattice_lengths_A": [10.693, 6.659, 6.286], "face": "(100)", "cells_in_the_ending": 1, "outer_planes_before_relaxing": "Ni₂, Ni₂Ge₂ at 0.8 Å, Ni₂ at 1.6 Å, Ni₂Ge₂ at 2.4 Å", "on_the_relaxed_bare_face": "each element's outermost atom lies at a depth of 0.0 Å for Ni and 0.3 Å for Ge", "note": "The lattice lengths are the unstrained crystal's, and the bare levels the strained film's.", "bare_work_function_eV": 4.84}, "fit": "1 cell of Ni₅Ge₃(100) on 2 of MgF₂(110), with [001] along [001], in 39.3 Å² and 120 atoms; the film is strained by −2.6% and −3.7% in the plane and +3.8% along its normal", "values": {"electron_barrier_eV": 2.74, "hole_barrier_eV": 6.89, "work_of_separation_J_per_m2": 0.66, "shortest_distance_across_A": 2.08, "interface_dipole_eV": 0.36}, "standard_errors": {"work_of_separation_J_per_m2": 0.06, "electron_barrier_eV": 0.4, "hole_barrier_eV": 0.4, "interface_dipole_eV": 0.39, "shortest_distance_across_A": 0.02}, "definitions": {"electron_barrier_eV": "The substrate's conduction edge less the Fermi level.", "hole_barrier_eV": "The Fermi level less the substrate's valence edge.", "work_of_separation_J_per_m2": "The energy to part the interface into two relaxed slabs, with the film still strained.", "shortest_distance_across_A": "The shortest distance between an atom of the substrate and one of the film.", "interface_dipole_eV": "How far joining raises the film's levels against the substrate's, from where a common vacuum level puts them.", "standard_errors": "Rough allowances for tied endings, a field in a slab, charge in r²SCAN's bands or a semimetal's gap on the k-mesh. They aren't statistical, and leave out the method's own error."}, "search": ["the learned potential PET-MAD, with D3's dispersion, relaxed 30 placings of 3 pairs of endings, and has a work of separation of 0.89 J/m² for this one", "MgF₂ ends, before relaxing and in one cell of its face, in F, Mg₂F₂ at 1.3 Å, F at 2.6 Å", "Ni₅Ge₃ ends, before relaxing and in one cell of its face, in Ni₂, Ni₂Ge₂ at 0.8 Å, Ni₂ at 1.6 Å, Ni₂Ge₂ at 2.4 Å", "Ni₅Ge₃ is chiral, and the search may have laid it in either hand"], "other_endings": ["in the same DFT with Ni₅Ge₃ ending in Ge, Ni₂ at 0.7 Å, Ni₂Ge₂ at 1.5 Å, Ni₂ at 2.3 Å (the cut goes through a plane of Ge₂, and leaves it partly filled, with Ge), which ranks 0.01 J/m² behind: electron barrier 3.53 eV, hole barrier 6.10 eV, dipole −0.41 eV and work of separation 0.55 J/m², with a bare work function of 4.86 eV for Ni₅Ge₃ and Ni–F nearest across (its joined cell's furthest atom, of Ni, moved 0.39 Å)", "in the same DFT with Ni₅Ge₃ ending in Ge₂, Ni₂ at 0.7 Å, Ni₂Ge₂ at 1.5 Å, Ni₂ at 2.3 Å, which ranks 0.19 J/m² behind: electron barrier 3.22 eV, hole barrier 6.41 eV, dipole −0.02 eV and work of separation 0.46 J/m², with a bare work function of 4.96 eV for Ni₅Ge₃ and Ni–F nearest across (its joined cell's furthest atom, of Ge, moved 0.37 Å)", "another pair of endings ties with the first, in this ranking or in the potential's alone, so its values could have come first"], "bonding": "shortest distance across 2.08 Å (Ni–F, the film's atom first); contacts within 1.17 times their covalent radii and 0.7 Å of both atoms' shortest: Ni–F 2.5 per nm² at 2.08 Å", "structure": {"cell_A": [[6.053, 0.0, 0.0], [0.0, 6.486, 0.0], [0.0, 0.0, 48.0]], "symbols": "F Mg Mg F F F F Mg Mg F F F F Mg Mg F F F F Mg Mg F F F F Mg Mg F F F F Mg Mg F F F F Mg Mg F F F F Mg Mg F F F F Mg Mg F F F F Mg Mg F F F F Mg Mg F F F F Mg Mg F F F Ge Ge Ni Ni Ge Ge Ni Ni Ni Ni Ni Ni Ge Ge Ni Ni Ge Ge Ni Ni Ge Ge Ni Ni Ni Ni Ni Ni Ge Ge Ni Ni Ge Ge Ni Ni Ge Ge Ni Ni Ni Ni Ni Ni Ge Ge Ni Ni", "substrate_atoms": 72, "positions_from_the_learned_potential_A": [[6.05, 0.01, 7.27], [0.0, 3.24, 8.67], [1.51, 0.0, 8.42], [1.52, 2.02, 8.47], [1.52, 4.47, 8.45], [6.05, 6.48, 9.82], [6.05, 3.25, 10.58], [0.0, 0.0, 11.8], [1.51, 3.24, 11.88], [1.51, 5.2, 11.83], [1.51, 1.29, 11.83], [0.0, 3.24, 13.13], [0.0, 0.0, 13.81], [0.0, 3.24, 15.09], [1.51, 0.0, 15.09], [1.51, 1.96, 15.09], [1.51, 4.52, 15.09], [0.0, 0.0, 16.37], [0.0, 3.24, 17.05], [0.0, 0.0, 18.33], [1.51, 3.24, 18.33], [1.51, 5.21, 18.33], [1.51, 1.28, 18.33], [0.0, 3.24, 19.61], [0.0, 0.0, 20.3], [0.0, 3.24, 21.57], [1.51, 6.48, 21.56], [1.52, 1.96, 21.6], [1.51, 4.52, 21.6], [6.05, 0.01, 22.88], [0.01, 3.23, 23.56], [6.05, 0.04, 24.83], [1.54, 3.25, 24.84], [1.47, 5.22, 24.93], [1.55, 1.27, 24.83], [0.03, 3.03, 26.08], [3.02, 0.01, 7.27], [3.03, 3.24, 8.67], [4.54, 0.0, 8.42], [4.54, 2.02, 8.47], [4.54, 4.47, 8.45], [3.02, 6.48, 9.82], [3.03, 3.25, 10.58], [3.03, 0.0, 11.8], [4.54, 3.24, 11.88], [4.54, 5.2, 11.83], [4.54, 1.29, 11.83], [3.03, 3.24, 13.13], [3.03, 0.0, 13.81], [3.03, 3.24, 15.09], [4.54, 0.0, 15.09], [4.54, 1.96, 15.09], [4.54, 4.52, 15.09], [3.03, 0.0, 16.37], [3.03, 3.24, 17.05], [3.03, 0.0, 18.33], [4.54, 3.24, 18.33], [4.54, 5.21, 18.33], [4.54, 1.28, 18.33], [3.03, 3.24, 19.61], [3.03, 0.0, 20.3], [3.03, 3.24, 21.57], [4.54, 6.48, 21.56], [4.54, 1.96, 21.61], [4.55, 4.52, 21.6], [3.03, 6.46, 22.88], [3.04, 3.26, 23.56], [3.02, 6.43, 24.82], [4.56, 3.22, 24.84], [4.58, 5.21, 24.86], [4.49, 1.25, 24.92], [3.06, 3.42, 26.09], [2.42, 5.95, 40.73], [5.53, 0.7, 40.72], [0.38, 5.02, 40.09], [3.44, 1.58, 40.23], [1.53, 3.01, 40.0], [4.51, 3.56, 39.61], [1.29, 0.84, 39.17], [4.27, 5.82, 39.26], [2.15, 4.99, 38.39], [5.08, 1.52, 38.31], [2.88, 2.68, 38.01], [0.27, 3.57, 37.93], [3.12, 0.4, 37.51], [0.06, 5.93, 37.63], [4.12, 4.71, 36.91], [1.0, 1.44, 36.77], [5.1, 2.55, 36.14], [2.07, 3.83, 36.15], [3.07, 1.51, 35.48], [0.04, 4.85, 35.46], [4.06, 6.0, 34.75], [1.03, 0.37, 34.73], [3.95, 3.73, 34.5], [0.97, 2.64, 34.5], [4.9, 1.57, 33.79], [1.86, 4.81, 33.76], [5.79, 5.89, 33.05], [2.8, 0.49, 33.05], [5.73, 3.62, 32.81], [2.71, 2.76, 32.8], [0.67, 1.6, 32.12], [3.68, 4.73, 32.07], [1.68, 5.78, 31.39], [4.71, 0.63, 31.4], [5.7, 4.79, 30.72], [2.7, 1.63, 30.73], [0.66, 2.79, 30.05], [3.72, 3.62, 29.88], [0.5, 0.53, 29.78], [3.56, 5.9, 29.8], [1.44, 4.88, 29.05], [4.43, 1.52, 28.95], [2.26, 2.67, 28.39], [5.5, 3.63, 28.32], [2.41, 0.39, 27.95], [5.44, 5.93, 27.97], [3.4, 4.79, 27.62], [0.34, 1.47, 27.52]], "relaxed_positions_A": [[6.05, 0.01, 7.27], [0.0, 3.24, 8.67], [1.51, 0.0, 8.42], [1.52, 2.02, 8.47], [1.52, 4.47, 8.45], [6.05, 6.48, 9.82], [6.05, 3.25, 10.58], [0.0, 0.0, 11.8], [1.51, 3.24, 11.88], [1.51, 5.2, 11.83], [1.51, 1.29, 11.83], [0.0, 3.24, 13.13], [0.0, 0.0, 13.81], [0.0, 3.24, 15.09], [1.51, 0.0, 15.09], [1.51, 1.96, 15.09], [1.51, 4.52, 15.09], [0.0, 0.0, 16.37], [0.0, 3.24, 17.05], [0.0, 0.0, 18.33], [1.51, 3.24, 18.33], [1.51, 5.21, 18.33], [1.51, 1.28, 18.33], [0.0, 3.24, 19.61], [0.0, 0.0, 20.3], [0.01, 3.24, 21.59], [1.51, 6.48, 21.58], [1.53, 1.96, 21.59], [1.51, 4.52, 21.58], [6.05, 0.02, 22.88], [0.02, 3.24, 23.56], [6.06, 0.06, 24.84], [1.54, 3.25, 24.87], [1.46, 5.23, 24.89], [1.58, 1.27, 24.79], [0.03, 2.99, 26.08], [3.02, 0.01, 7.27], [3.03, 3.24, 8.67], [4.54, 0.0, 8.42], [4.54, 2.02, 8.47], [4.54, 4.47, 8.45], [3.02, 6.48, 9.82], [3.03, 3.25, 10.58], [3.03, 0.0, 11.8], [4.54, 3.24, 11.88], [4.54, 5.2, 11.83], [4.54, 1.29, 11.83], [3.03, 3.24, 13.13], [3.03, 0.0, 13.81], [3.03, 3.24, 15.09], [4.54, 0.0, 15.09], [4.54, 1.96, 15.09], [4.54, 4.52, 15.09], [3.03, 0.0, 16.37], [3.03, 3.24, 17.05], [3.03, 0.0, 18.33], [4.54, 3.24, 18.33], [4.54, 5.21, 18.33], [4.54, 1.28, 18.33], [3.03, 3.24, 19.61], [3.03, 0.0, 20.3], [3.03, 3.25, 21.59], [4.54, 6.48, 21.58], [4.54, 1.96, 21.59], [4.55, 4.52, 21.58], [3.03, 6.45, 22.87], [3.05, 3.27, 23.56], [3.03, 6.43, 24.82], [4.57, 3.24, 24.86], [4.6, 5.22, 24.84], [4.48, 1.26, 24.87], [3.07, 3.47, 26.1], [2.38, 5.96, 40.85], [5.49, 0.72, 40.83], [0.34, 5.04, 40.2], [3.4, 1.59, 40.34], [1.49, 3.03, 40.11], [4.47, 3.58, 39.72], [1.25, 0.86, 39.28], [4.23, 5.84, 39.38], [2.11, 5.01, 38.5], [5.04, 1.53, 38.43], [2.84, 2.7, 38.12], [0.23, 3.59, 38.04], [3.08, 0.42, 37.62], [0.02, 5.94, 37.75], [4.08, 4.73, 37.03], [0.96, 1.46, 36.88], [5.06, 2.57, 36.25], [2.03, 3.85, 36.27], [3.03, 1.53, 35.59], [-0.0, 4.87, 35.57], [4.02, 6.02, 34.87], [0.99, 0.39, 34.84], [3.91, 3.75, 34.62], [0.93, 2.66, 34.61], [4.86, 1.59, 33.91], [1.82, 4.83, 33.87], [5.75, 5.9, 33.16], [2.76, 0.5, 33.16], [5.68, 3.63, 32.92], [2.67, 2.77, 32.92], [0.63, 1.61, 32.25], [3.64, 4.74, 32.17], [1.64, 5.81, 31.48], [4.68, 0.64, 31.48], [5.66, 4.84, 30.84], [2.67, 1.63, 30.85], [0.64, 2.83, 30.24], [3.7, 3.61, 29.97], [0.45, 0.58, 29.86], [3.51, 5.91, 29.87], [1.4, 4.91, 29.14], [4.35, 1.51, 28.99], [2.17, 2.66, 28.54], [5.52, 3.59, 28.46], [2.35, 0.38, 28.0], [5.39, 5.9, 28.07], [3.36, 4.73, 27.73], [0.27, 1.46, 27.57]], "largest_force_eV_per_A": 0.064}, "run_times": ["structure search with the learned potential PET-MAD and D3 (120 atoms): 423 s on 16 vCPUs (AMD EPYC).", "r²SCAN+rVV10 potentials and edges of a bulk crystal in our DFT code (6 atoms): 3 s on 16 vCPUs (AMD EPYC).", "HSE06 band edges of a bulk crystal in our DFT code (6 atoms): 5 s on 16 vCPUs (Intel Xeon).", "r²SCAN+rVV10 relaxation of a slab in our DFT code, 7 runs (48 to 120 atoms): 91 to 1,315 s each on 16 vCPUs (AMD EPYC).", "r²SCAN+rVV10 single point of a slab in our DFT code, 7 runs (48 to 120 atoms): 74 to 273 s each on 16 vCPUs (AMD EPYC)."]}